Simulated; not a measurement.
{"material": "amorphous Y₄₃Si₃₇Al₁₃Ti₇ oxide", "family": "silicate, aluminate and oxynitride glasses", "design": {"Al": 13, "Mg": 0, "Sr": 0, "La": 0, "Y": 43, "Sc": 0, "Ta": 0, "Ti": 7, "nitrogen": 0}, "nominal_atomic_percent": {"Y": 15.81, "Si": 13.6, "Al": 4.78, "Ti": 2.57, "O": 63.23}, "method": "One small cell of this glass, which a learned potential quenched from the melt. r²SCAN in the DFT code relaxed the atoms without spin, in a cell whose volume the potential had set, and HSE06 was run on the result. A gap lies between a cell's highest filled and lowest empty levels at Γ, so tail and defect states count. The formation energy is from the elements' crystals and O₂ and N₂ molecules, with no correction. The quench is many orders of magnitude faster than any real melt's, and the glass has no hydrogen or pores, so a deposited film may be denser or lighter. This composition may crystallise or unmix when it is really melted.", "check_against_measurements": "None of these values has been checked against measurements.", "atoms_in_the_cell": {"Al": 3, "O": 50, "Si": 11, "Ti": 2, "Y": 13}, "shows_crystalline_order": false, "formation_energy_ev_per_atom": -3.377, "r2scan_gap_ev": 4.017, "hse06_gap_ev": 5.387, "relaxation": {"converged": true, "steps": 6, "energy_change_ev": -0.109, "largest_force_left_ev_per_angstrom": 0.04}, "structure_from_the_learned_potential": {"cubic_cell_side_angstrom": 10.209, "positions_angstrom": {"Al": [[7.227, 0.341, 3.222], [8.208, 5.116, 1.194], [8.036, 6.389, 8.781]], "O": [[5.88, 6.272, 4.263], [6.527, 10.028, 4.744], [1.707, 7.829, 7.413], [5.166, 2.387, 0.105], [9.311, 4.83, 8.826], [6.682, 5.354, 8.267], [6.948, 7.973, 9.028], [7.422, 4.925, 2.724], [4.734, 9.885, 0.092], [8.538, 9.521, 2.656], [3.639, 6.515, 5.906], [9.236, 1.34, 5.245], [1.771, 2.765, 1.938], [5.921, 10.114, 7.741], [2.364, 6.129, 2.23], [0.234, 9.031, 9.073], [1.041, 6.794, 5.119], [6.702, 2.399, 8.32], [3.08, 3.63, 5.468], [2.962, 8.891, 4.431], [5.765, 0.761, 2.268], [0.462, 7.976, 1.738], [6.082, 7.65, 6.517], [1.502, 5.214, 7.057], [7.763, 2.024, 3.083], [4.327, 4.066, 8.044], [7.587, 4.81, 5.463], [1.137, 3.457, 9.597], [8.976, 1.168, 7.695], [10.154, 1.451, 0.71], [1.039, 0.308, 3.711], [7.564, 0.562, 10.165], [8.675, 6.764, 4.22], [5.554, 2.777, 5.558], [2.839, 7.976, 0.45], [5.158, 8.442, 2.239], [9.22, 7.108, 7.571], [4.295, 3.41, 3.282], [8.249, 6.658, 0.374], [1.173, 6.177, 10.034], [3.194, 0.138, 2.221], [9.854, 4.504, 1.193], [5.15, 5.145, 0.469], [7.405, 3.771, 0.368], [2.385, 1.29, 9.729], [4.399, 8.068, 8.493], [10.079, 9.344, 6.377], [0.29, 3.909, 4.295], [3.518, 1.198, 4.615], [1.312, 1.393, 6.913]], "Si": [[4.672, 9.921, 1.73], [10.072, 0.824, 6.537], [4.177, 2.676, 4.738], [1.682, 7.071, 1.142], [1.429, 2.137, 0.49], [2.639, 0.101, 3.774], [0.116, 8.292, 7.638], [7.398, 5.759, 4.123], [2.11, 6.586, 6.354], [5.863, 8.454, 7.877], [0.291, 4.852, 9.945]], "Ti": [[5.682, 4.037, 9.301], [5.995, 0.988, 9.427]], "Y": [[4.992, 7.274, 0.316], [8.907, 8.962, 0.553], [9.732, 5.282, 5.794], [2.381, 3.234, 7.55], [2.647, 9.416, 9.081], [8.756, 2.402, 9.45], [10.191, 8.428, 3.887], [2.208, 4.399, 3.393], [7.09, 1.358, 6.25], [6.071, 3.074, 2.078], [5.031, 8.227, 4.638], [9.932, 2.085, 3.2], [5.463, 5.261, 6.359]]}}, "structure_relaxed_by_dft": {"cubic_cell_side_angstrom": 10.209, "positions_angstrom": {"Al": [[7.241, 0.349, 3.211], [8.23, 5.109, 1.212], [8.046, 6.382, 8.791]], "O": [[5.862, 6.257, 4.255], [6.527, 10.007, 4.72], [1.705, 7.832, 7.434], [5.16, 2.404, 0.106], [9.303, 4.822, 8.832], [6.669, 5.361, 8.301], [6.948, 7.992, 9.055], [7.433, 4.925, 2.735], [4.717, 9.892, 0.088], [8.539, 9.507, 2.642], [3.643, 6.544, 5.952], [9.189, 1.278, 5.191], [1.795, 2.74, 1.905], [5.884, 10.101, 7.749], [2.333, 6.154, 2.258], [0.238, 9.06, 9.074], [1.032, 6.815, 5.135], [6.692, 2.371, 8.332], [3.117, 3.658, 5.464], [2.97, 8.884, 4.44], [5.781, 0.76, 2.255], [0.438, 7.985, 1.74], [6.107, 7.656, 6.535], [1.494, 5.217, 7.042], [7.793, 2.021, 3.038], [4.353, 4.067, 8.045], [7.588, 4.824, 5.469], [1.134, 3.454, 9.574], [8.97, 1.21, 7.653], [10.158, 1.45, 0.703], [1.053, 0.303, 3.721], [7.552, 0.593, 10.194], [8.674, 6.76, 4.208], [5.567, 2.747, 5.576], [2.821, 7.98, 0.476], [5.158, 8.455, 2.236], [9.224, 7.125, 7.591], [4.323, 3.367, 3.289], [8.268, 6.652, 0.383], [1.146, 6.185, 10.052], [3.209, 0.149, 2.244], [9.864, 4.482, 1.195], [5.101, 5.137, 0.475], [7.39, 3.801, 0.362], [2.375, 1.278, 9.68], [4.405, 8.03, 8.506], [10.088, 9.358, 6.387], [0.331, 3.905, 4.266], [3.522, 1.199, 4.641], [1.272, 1.478, 6.827]], "Si": [[4.672, 9.932, 1.724], [10.053, 0.842, 6.496], [4.193, 2.671, 4.752], [1.657, 7.073, 1.154], [1.43, 2.121, 0.459], [2.655, 0.098, 3.792], [0.116, 8.307, 7.648], [7.389, 5.762, 4.132], [2.107, 6.598, 6.36], [5.862, 8.445, 7.898], [0.287, 4.842, 9.948]], "Ti": [[5.655, 4.044, 9.342], [5.997, 1.003, 9.429]], "Y": [[4.983, 7.264, 0.34], [8.891, 8.947, 0.554], [9.751, 5.268, 5.753], [2.388, 3.251, 7.521], [2.659, 9.382, 9.089], [8.736, 2.419, 9.441], [10.179, 8.456, 3.901], [2.257, 4.368, 3.34], [7.065, 1.299, 6.26], [6.093, 3.048, 2.071], [5.042, 8.227, 4.639], [9.953, 2.081, 3.179], [5.469, 5.261, 6.396]]}}, "run_times": ["a learned potential's quench at 7 K/ps in LAMMPS, 4 melts to a run, 4 runs (397 to 400 atoms): 4,037 to 4,816 s each on 4 vCPUs (AMD EPYC).", "a learned potential's quench of 6 small cells in LAMMPS (79 atoms): 176 s on 4 vCPUs (AMD EPYC).", "r²SCAN relaxation, 6 runs (76 to 79 atoms): 19 to 79 s each on 16 vCPUs (AMD EPYC, Intel Xeon).", "r²SCAN single point, 6 runs (76 to 79 atoms): 5 to 10 s each on 16 vCPUs (AMD EPYC, Intel Xeon).", "HSE06 single point, 6 runs (76 to 79 atoms): 15 to 57 s each on 16 vCPUs (AMD EPYC, Intel Xeon)."]}